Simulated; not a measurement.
{"formula": "BaAuGa2Ge", "space_group": "I4mm", "property": "plasma frequency and Fermi velocity", "method": {"name": "r²SCAN", "program": "The DFT code and BoltzTraP2 26.3.1", "known_error": "In our tests on 28 metals, its plasma frequencies missed the measured ones by 13% in the median and were mostly too high, most of all in the magnets Fe and FeSn, at 1.7 and 2.6 times the measured."}, "notes": ["BoltzTraP2 interpolated the bands from 1183 irreducible k-points. The sums over the Fermi surface are at 300 K, without spin–orbit coupling. The plasma frequency is Drude's, unscreened. All electrons are taken to have one mean free path λ, which isn't calculated. Correlations that make electrons heavier are left out."], "structure": {"cell": {"a": 4.564, "c": 10.889}, "sites": [["Ba", "2a", 0, 0, 0], ["Au", "2a", 0, 0, 0.3668], ["Ga", "4b", 0, 0.5, 0.2486], ["Ge", "2a", 0, 0, 0.6113]], "relaxed_in": "r²SCAN", "starting_structure": "a guess, made by putting other elements into another crystal's structure, and relaxing or resizing it with learned potentials"}, "values": {"plasma_frequency_eV": 4.58, "rms_fermi_velocity_1e5_m_per_s": 7.43, "resistivity_times_mean_free_path_1e-16_ohm_m2": 18.5, "lowest_plasma_frequency_eV": 3.26, "highest_plasma_frequency_eV": 5.11, "resistivity_times_mean_free_path_along_best_axis_1e-16_ohm_m2": 14.7, "resistivity_times_mean_free_path_along_worst_axis_1e-16_ohm_m2": 38.3}, "ground_state": {"method": "r²SCAN", "program": "dft", "energy_above_hull_meV_per_atom": 0, "magnetic_order": "none"}, "notes_on_the_results": {"notes": ["The plasma frequency is 5.11 eV in the ab plane and 3.26 along c, with a root mean square of 4.58. On their own k-mesh, these sums have 0.33 states per eV and atom at the Fermi level.", "The resistivity times λ is 14.7 × 10⁻¹⁶ Ω m² in the ab plane and 38.3 along c, with a harmonic mean of 18.5."]}, "run_times": {"this_property": ["r²SCAN single point with band energies, 5 runs (5 atoms, 400 k-points): from 23 s (bands at 66 k-points) to 39 s (bands at 320 k-points) on 4 vCPUs (AMD EPYC), summing to 2.8 min.", "r²SCAN single point with band energies, 2 runs (5 atoms, 400 k-points): 21 s (bands at 1,183 k-points) and 23 s (bands at 399 k-points) on 16 vCPUs.", "BoltzTraP2, band interpolation and Boltzmann transport, 4 runs (5 atoms, 4 bands): from 8 s (180 irreducible k-points) to 16 s (1,183 irreducible k-points) on 4 vCPUs (AMD EPYC), summing to 42 s.", "Together these used 26 vCPU-minutes."]}}